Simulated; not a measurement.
{"series": "Pairs of Ga on a site of Ge with a defect on a site of Ge in rutile GeO2, at the charge -2", "what_changes": "the partner", "about": "These values are gathered from the members' own records, and the series may have further members that aren't given here. A pair of members is compared in the methods that have both. The methods disagree on it if two put it in opposite orders, each by more than any stated margin, and it's otherwise too close to tell if one is within that margin. Signs are counted likewise. A percentage is null where the mean size is within the margin. Agreement between methods doesn't show that they're right.", "quantities": [{"quantity": "the relaxation volume with the Fermi level tied to the valence band's edge, in Å³", "methods_and_checks": ["Plane-wave PAW DFT, from supercells' stresses, with each method on its own lattice. Against measurements, and as a share of their mean size, HSE06 missed the volumes of 12 dopants in Si, Ge, GaAs and diamond by 20% on average, the pressure shifts of 16 levels in Si, Ge, GaAs and InP by 19%, and the traceless dipoles of 6 defects in Si and diamond by 26%, with every clear sign right. Most of those levels' shifts are largely the band's own. No other host was checked, and so no oxide or nitride."], "members": [{"member": "Al on a site of Ge", "note": "In the search this pair lay above its separated parts at every Fermi level, so it isn't bound, and would last only while they can't move.", "HSE06": 3.9, "DD-r²SCAN": 3.9, "r²SCAN": 3.7, "HSEsol": 3.7}, {"member": "Ga on a site of Ge", "note": "In the search this pair lay above its separated parts at every Fermi level, so it isn't bound, and would last only while they can't move.", "HSE06": 7.2, "DD-r²SCAN": 7.0, "r²SCAN": 7.0, "HSEsol": 6.8}], "agreement": {"margin": 0.7, "all methods": {"on_each_member's_sign": {"agree": 2, "disagree": 0}, "on_each_pair's_order": {"agree": 1, "disagree": 0}}, "DD-r²SCAN against HSE06": {"on_each_member's_sign": {"agree": 2, "disagree": 0}, "on_each_pair's_order": {"agree": 1, "disagree": 0}, "mean_difference": -0.1, "mean_absolute_difference_as_percent_of_the_mean_size": 1.8, "mean_absolute_difference_in_changes_between_members_as_percent_of_their_mean_size": 6.1}, "r²SCAN against HSE06": {"on_each_member's_sign": {"agree": 2, "disagree": 0}, "on_each_pair's_order": {"agree": 1, "disagree": 0}, "mean_difference": -0.2, "mean_absolute_difference_as_percent_of_the_mean_size": 3.6, "mean_absolute_difference_in_changes_between_members_as_percent_of_their_mean_size": 0.0}, "HSEsol against HSE06": {"on_each_member's_sign": {"agree": 2, "disagree": 0}, "on_each_pair's_order": {"agree": 1, "disagree": 0}, "mean_difference": -0.3, "mean_absolute_difference_as_percent_of_the_mean_size": 5.4, "mean_absolute_difference_in_changes_between_members_as_percent_of_their_mean_size": 6.1}}}]}